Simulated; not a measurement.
{"material": "Fm-3m Au(100) on I4₁/a BaWO₄(001)", "family": "metals on semiconductors and insulators", "design": {"substrate": "BaWO4", "film": "Au", "fit": 1}, "method": "One abrupt interface between two stoichiometric slabs in vacuum, at 0 K, with the film strained to the substrate. Indices are on the axes of each space group's standard setting. Each crystal was relaxed beforehand in r²SCAN+rVV10 in VASP. The learned potential PET-MAD ranked its faces and endings, and with D3 chose the arrangement, and but for magnetic metals and some other magnets set the film's thinning and inner displacements and each slab's far face, which DFT holds as they are. r²SCAN+rVV10 in our DFT code (PAW, 480 eV, dipole correction) relaxed up to 6 Å on each side of the interface, and the same atoms of each slab alone, for up to three pairs of endings. The values are those of the pair with the highest work of separation less the cost of its two cuts, which is the potential's less what the bare slabs gain in DFT. Band edges are those of the unstrained bulk crystals in HSE06, plus any spin–orbit shift from r²SCAN in VASP, lined up by the atoms' potentials in each slab's middle, and followed to the interface along any field there.", "check_against_measurements": {"summary": "The barriers were compared with published measurements on 249 pairs, whatever face was measured and with a pair's two barriers related by its measured gap, and were 0.45 eV off for electrons and 0.53 for holes (root mean square), with the largest misses on wide gaps. Their differences between two substrates under one metal beat predicting none, though for electrons only narrowly without the gaps of over 5 eV, but those between two metals on one substrate didn't: they were 0.44 eV off against 0.38, though 70% of those measured at 0.2 eV or more had the right sign. The works were compared with those of 62 pairs, mostly from liquid drops on ceramics or glass and then raised by 28% (the median by which the solid metals' calculated surface energies exceed their liquids' measured surface tensions), and were 0.76 J/m² too high on average, most of all on nitrides, SiC and diamond, and their differences were worse than predicting none (1.04 against 0.54 J/m²). The dipole is unchecked. Where two metals' barriers were calculated to differ by 0.65 eV or more, the measured difference was typically a third of that, so a ranking of metals is the calculation's, and may not hold in real contacts. The 25 electron barriers that were calculated at 0.6 eV or less, with 1.5 eV or more for holes, were 0.5 eV too low on average. About a fifth of the library was added after this comparison: most of its magnets, ordered alloys and semimetals, every crystal of over 24 atoms, and those with Pr, Nd or a noble gas. Eleven electron barriers with those metals, seven of them Cr's, were then 0.77 eV off, or 0.43 without Cr on BN, which was 2.2 eV too low. Three more were stopped unfinished.", "properties": {"electron barrier": {"bar": "missed, with an error in a change of substrate of 0.63 eV, against a bar of 0.40 and 1.31 for predicting no change", "least_change_taken_as_resolved": "0.65 eV"}, "hole barrier": {"bar": "missed, with an error in a change of substrate of 0.80 eV, against a bar of 0.40 and 1.71 for predicting no change", "least_change_taken_as_resolved": "0.8 eV"}}, "failed": {"a barrier's change between two metals on one substrate": "an error of 0.44 eV, against a bar of 0.40 and 0.38 for predicting no change", "work of separation": "an error in a change of 1.04 J/m², against a bar of 0.45 and 0.54 for predicting no change"}}, "warnings": ["Nothing tests how far the two crystals would react in time, or whether this interface could be grown. Other faces, endings or oxygen contents can give very different values."], "caution": "Some of these results are doubtful; see the notes after them.", "substrate": {"formula": "BaWO4", "space_group": "I4_1/a", "lattice_lengths_A": [5.609, 5.609, 12.56], "face": "(001)", "cells_in_the_ending": 1, "outer_planes_before_relaxing": "O₂, BaW at 1.0 Å, O₂ at 2.0 Å", "on_the_relaxed_bare_face": "each element's outermost atom lies at a depth of 0.0 Å for O, 0.9 Å for Ba and 1.0 Å for W", "hse06_gap_eV": 6.22, "r2scan_rvv10_gap_without_spin_orbit_coupling_eV": 5.19, "spin_orbit_coupling_included": true, "bare_ionisation_energy_eV": 8.03, "bare_electron_affinity_eV": 1.81}, "film": {"formula": "Au", "space_group": "Fm-3m", "lattice_lengths_A": [4.112, 4.112, 4.112], "face": "(100)", "cells_in_the_ending": 1, "outer_planes_before_relaxing": "Au, Au at 2.1 Å", "note": "The lattice lengths are the unstrained crystal's, and the bare levels the strained film's.", "bare_work_function_eV": 5.2}, "fit": "4 cells of Au(100) on 1 of BaWO₄(001), with [01-1] along [100], in 31.5 Å² and 60 atoms; the film is strained by −3.5% and −3.5% in the plane and +5.3% along its normal", "values": {"electron_barrier_eV": 2.54, "hole_barrier_eV": 3.67, "work_of_separation_J_per_m2": 0.53, "shortest_distance_across_A": 2.58, "interface_dipole_eV": 0.85}, "standard_errors": {}, "definitions": {"electron_barrier_eV": "The substrate's conduction edge less the Fermi level.", "hole_barrier_eV": "The Fermi level less the substrate's valence edge.", "work_of_separation_J_per_m2": "The energy to part the interface into two relaxed slabs, with the film still strained.", "shortest_distance_across_A": "The shortest distance between an atom of the substrate and one of the film.", "interface_dipole_eV": "How far joining raises the film's levels against the substrate's, from where a common vacuum level puts them."}, "search": ["the learned potential PET-MAD, with D3's dispersion, relaxed 32 placings, and has a work of separation of 0.46 J/m² for this one", "BaWO₄ ends, before relaxing and in one cell of its face, in O₂, BaW at 1.0 Å, O₂ at 2.0 Å"], "other_endings": [], "bonding": "shortest distance across 2.58 Å (Au–O, the film's atom first); contacts within 1.17 times their covalent radii and 0.7 Å of both atoms' shortest: Au–Ba 6.4 per nm² at 3.85–3.87 Å", "structure": {"cell_A": [[5.609, 0.0, 0.0], [0.0, 5.609, 0.0], [0.0, 0.0, 44.8]], "symbols": "O O Ba W O O O O Ba W O O O O Ba W O O O O Ba W O O O O Ba W O O O O Ba W O O Au Au Au Au Au Au Au Au Au Au Au Au Au Au Au Au Au Au Au Au Au Au Au Au", "substrate_atoms": 36, "positions_from_the_learned_potential_A": [[1.21, 3.6, 6.97], [4.38, 2.01, 6.97], [2.81, 5.61, 7.89], [5.61, 2.8, 7.98], [4.8, 4.11, 8.92], [0.81, 1.49, 8.91], [3.53, 1.51, 10.05], [2.08, 4.1, 10.05], [0.0, 0.0, 11.03], [2.81, 2.8, 11.04], [1.51, 2.09, 12.03], [4.1, 3.52, 12.03], [4.1, 0.72, 13.17], [1.51, 4.89, 13.17], [0.0, 2.8, 14.17], [2.8, 0.0, 14.17], [2.09, 1.3, 15.17], [3.52, 4.31, 15.17], [0.72, 4.31, 16.31], [4.89, 1.3, 16.31], [2.8, 2.8, 17.31], [0.0, 0.0, 17.31], [4.31, 4.89, 18.31], [1.3, 0.72, 18.31], [1.3, 3.52, 19.45], [4.31, 2.09, 19.45], [2.81, 0.0, 20.42], [5.61, 2.8, 20.45], [4.88, 4.09, 21.46], [0.74, 1.53, 21.46], [3.6, 1.5, 22.52], [2.02, 4.12, 22.54], [0.0, 0.0, 23.62], [2.81, 2.8, 23.45], [1.58, 2.04, 24.47], [4.06, 3.55, 24.47], [0.01, 2.78, 37.83], [4.21, 4.18, 35.65], [0.01, 2.78, 33.47], [4.22, 4.19, 31.29], [0.01, 2.78, 29.13], [4.22, 4.19, 26.97], [2.81, 2.78, 37.83], [1.41, 4.18, 35.65], [2.81, 2.78, 33.47], [1.41, 4.19, 31.3], [2.82, 2.78, 29.13], [1.41, 4.19, 26.96], [0.01, 5.58, 37.83], [4.21, 1.38, 35.65], [0.01, 5.59, 33.47], [4.22, 1.38, 31.3], [0.01, 5.59, 29.13], [4.23, 1.37, 26.96], [2.81, 5.58, 37.83], [1.41, 1.38, 35.65], [2.81, 5.59, 33.47], [1.41, 1.38, 31.29], [2.82, 5.59, 29.13], [1.42, 1.37, 26.97]], "relaxed_positions_A": [[1.21, 3.6, 6.97], [4.38, 2.01, 6.97], [2.81, 5.61, 7.89], [5.61, 2.8, 7.98], [4.8, 4.11, 8.92], [0.81, 1.49, 8.91], [3.53, 1.51, 10.05], [2.08, 4.1, 10.05], [0.0, 0.0, 11.03], [2.81, 2.8, 11.04], [1.51, 2.09, 12.03], [4.1, 3.52, 12.03], [4.1, 0.72, 13.17], [1.51, 4.89, 13.17], [0.0, 2.8, 14.17], [2.8, 0.0, 14.17], [2.09, 1.3, 15.17], [3.52, 4.31, 15.17], [0.72, 4.31, 16.31], [4.89, 1.3, 16.31], [2.8, 2.8, 17.31], [0.0, 0.0, 17.31], [4.31, 4.89, 18.31], [1.3, 0.72, 18.31], [1.3, 3.52, 19.45], [4.31, 2.09, 19.45], [2.8, -0.0, 20.43], [5.61, 2.8, 20.46], [4.88, 4.09, 21.46], [0.74, 1.52, 21.46], [3.61, 1.5, 22.51], [2.01, 4.12, 22.52], [0.0, 0.0, 23.64], [2.81, 2.8, 23.44], [1.58, 2.04, 24.47], [4.05, 3.56, 24.47], [0.01, 2.78, 37.76], [4.21, 4.18, 35.58], [0.01, 2.78, 33.4], [4.22, 4.19, 31.24], [0.01, 2.78, 29.1], [4.21, 4.17, 26.97], [2.81, 2.78, 37.76], [1.41, 4.18, 35.58], [2.82, 2.78, 33.4], [1.41, 4.18, 31.27], [2.82, 2.78, 29.1], [1.4, 4.22, 26.98], [0.01, 5.58, 37.76], [4.21, 1.37, 35.58], [0.01, 5.59, 33.4], [4.22, 1.38, 31.27], [0.01, 5.59, 29.11], [4.24, 1.34, 26.98], [2.81, 5.58, 37.76], [1.41, 1.37, 35.58], [2.82, 5.59, 33.4], [1.41, 1.38, 31.24], [2.82, 5.59, 29.11], [1.43, 1.39, 26.97]], "largest_force_eV_per_A": 0.077}, "notes_on_the_results": {"known_limit": "Against measurements of liquid metals on crystals with a gap, this method's works of separation did worse than predicting no change. They are those of ideal, clean faces, and can be many times the measured ones, above all on diamond, SiC and nitrides. Our DFT code often warns that a k-mesh, which is shifted off Γ, lacks the crystal's symmetry. For 107 bulk crystals with that warning, the HSE06 gaps were within 0.1 eV of VASP's. Its effect on the slabs is untested. "}, "run_times": ["structure search with the learned potential PET-MAD and D3 (60 atoms): 133 s on 16 vCPUs (AMD EPYC).", "r²SCAN+rVV10 potentials and edges of a bulk crystal in our DFT code (12 atoms): 6 s on 16 vCPUs (AMD EPYC).", "HSE06 band edges of a bulk crystal in our DFT code (12 atoms): 25 s on 16 vCPUs (Intel Xeon).", "r²SCAN+rVV10 relaxation of a slab in our DFT code, 3 runs (24 to 60 atoms): 32 to 226 s each on 16 vCPUs (AMD EPYC).", "r²SCAN+rVV10 single point of a slab in our DFT code, 3 runs (24 to 60 atoms): 22 to 238 s each on 16 vCPUs (AMD EPYC)."]}